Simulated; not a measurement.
{"formula": "Sr3Lu4O9", "space_group": "R3", "property": "lattice thermal conductivity", "of": {"temperature_K": 300}, "method": {"name": "the phonons' Boltzmann equation with three-phonon, four-phonon and isotope scattering, and wave-like tunnelling between branches, on forces from r²SCAN", "program": "The DFT code, phono3py 4.13 and FourPhonon 1.3, with our own scripts for the force constants", "known_error": "In our test of r²SCAN near 300 K on 44 crystals that are bonded in three dimensions, it lay typically 13% above single crystals' measured values and 50% above polycrystals', and one in ten was off by a factor of 2."}, "notes": ["The crystal is taken as perfectly ordered, and any mixing of its elements on one kind of site, as in a solid solution, would usually lower the conductivity, and greatly if their masses differ widely.", "The conductivity is a mean over directions, for the perfect lattice as it is at 0 K, whether or not that survives to this temperature.", "The force constants were fitted to the forces in 92 randomly displaced supercells, with Born charges found by perturbation theory with r²SCAN.", "The strongest bonds set the cubic forces' share, which says little of a loosely held atom.", "The carriers' medians are weighted by the heat that each mode carries, and that of the free path needn't be the product of the other two. These medians follow whichever modes still carry the heat, so more scattering can raise them.", "Branches are counted from the lowest at each wavevector.", "The phonons' mesh has 441 wavevectors, and a listed mode's share of the heat is that of all its equivalent wavevectors together. The modes nearest Γ also stand for the longer waves that the mesh misses, so their shares, and those of the lowest frequencies, depend on the mesh.", "Tunnelling between branches is in the conductivity, and is left out of the shares of the heat and of the medians.", "The grains' walls are taken to scatter every phonon. The values by axis within one grain have the bulk crystal's tunnelling.", "An element's sites are numbered in the order in which the structure lists them.", "Wavevectors q are in the reciprocal axes of the conventional cell.", "The remaining notes are on the crystal's structure and ground state.", "The gap in r²SCAN is typically 20 to 30% too narrow, by our tests."], "values": {"conductivity_W_per_m_K": 4.0, "conductivity_by_axis_W_per_m_K": {"a": 3.9, "b": 3.9, "c": 4.3}, "isotopically_pure_conductivity_W_per_m_K": 4.0, "conductivity_in_100_nm_grains_W_per_m_K": 2.5, "conductivity_by_axis_within_one_100_nm_grain_W_per_m_K": {"a": 2.6, "b": 2.6, "c": 2.4}, "frequency_below_which_heat_is_carried_in_100_nm_grains_cm-1": {"50%": 53, "90%": 151}, "percent_of_heat_by_the_lowest_three_branches_in_100_nm_grains": 66, "lattice_thermal_diffusivity_mm2_per_s": 1.8, "isochoric_heat_capacity_MJ_per_m3_K": 2.28, "heat_carriers": {"median_free_path_nm": 79, "median_speed_km_per_s": 2.6, "median_lifetime_ps": 20, "percent_of_heat_capacity_that_carries_half_the_heat": 0.38}, "frequency_below_which_heat_is_carried_cm-1": {"50%": 50, "90%": 114}, "percent_of_heat_by_frequency_cm-1": {"0 to 40": 34, "40 to 60": 40, "60 to 80": 6, "80 to 100": 6, "100 to 120": 3, "120 to 140": 3, "140 to 160": 2, "160 to 180": 1, "over 180": 4}, "percent_of_heat_by_branch": {"1": 21, "2": 28, "3": 31, "4": 2, "5": 2, "6": 4, "7 to 48": 13}, "modes_that_carry_the_most_heat": [{"branch": 3, "at": "q = (0, 0, 1/3)", "equivalent_wavevectors": 2, "frequency_cm-1": 26, "speed_km_per_s": 5.7, "lifetime_ps": 130, "percent_of_heat": 8.0}, {"branch": 3, "at": "q = (1/7, 0, 0)", "equivalent_wavevectors": 6, "frequency_cm-1": 50, "speed_km_per_s": 5.1, "lifetime_ps": 21, "percent_of_heat": 7.5}, {"branch": 2, "at": "q = (1/7, 0, 0)", "equivalent_wavevectors": 6, "frequency_cm-1": 26, "speed_km_per_s": 2.6, "lifetime_ps": 53, "percent_of_heat": 5.2}, {"branch": 3, "at": "q = (0, 1/7, 1/3)", "equivalent_wavevectors": 6, "frequency_cm-1": 53, "speed_km_per_s": 4.9, "lifetime_ps": 17, "percent_of_heat": 4.8}, {"branch": 3, "at": "q = (1/7, 0, 1/3)", "equivalent_wavevectors": 6, "frequency_cm-1": 53, "speed_km_per_s": 4.9, "lifetime_ps": 16, "percent_of_heat": 4.6}, {"branch": 2, "at": "q = (0, 1/7, 1/3)", "equivalent_wavevectors": 6, "frequency_cm-1": 30, "speed_km_per_s": 3.1, "lifetime_ps": 29, "percent_of_heat": 3.2}, {"branch": 1, "at": "q = (0, 1/7, 1/3)", "equivalent_wavevectors": 6, "frequency_cm-1": 28, "speed_km_per_s": 2.5, "lifetime_ps": 45, "percent_of_heat": 3.2}, {"branch": 1, "at": "q = (1/7, 0, 1/3)", "equivalent_wavevectors": 6, "frequency_cm-1": 28, "speed_km_per_s": 2.5, "lifetime_ps": 41, "percent_of_heat": 3.0}], "heat_capacity_weighted_anharmonic_linewidth_percent_of_frequency": 3.2, "cubic_forces_at_classical_thermal_displacements_percent_of_harmonic": 15, "four_phonon_percent_of_heat_carrying_phonons_scattering": 6, "tunnelling_percent_of_conductivity": 12}, "structure": {"cell": {"a": 5.862, "c": 24.71}, "sites": [["Sr", "3a", 0, 0, 0], ["Sr", "3a", 0, 0, 0.1704], ["Sr", "3a", 0, 0, 0.568], ["Lu", "3a", 0, 0, 0.3047], ["Lu", "3a", 0, 0, 0.4296], ["Lu", "3a", 0, 0, 0.743], ["Lu", "3a", 0, 0, 0.8685], ["O", "9b", 0.0218, 0.6133, 0.0351], ["O", "9b", 0.0821, 0.3449, 0.4775], ["O", "9b", 0.0875, 0.7491, 0.9188]], "relaxed_in": "r²SCAN", "starting_structure": "a guess, made by putting other elements into another crystal's structure, and relaxing or resizing it with learned potentials"}, "ground_state": {"method": "r²SCAN", "program": "dft", "energy_above_hull_meV_per_atom": 53, "magnetic_order": "none"}, "notes_on_the_results": {"notes": ["The conductivity would be 6% higher without four-phonon scattering, and unchanged in the relaxation-time approximation.", "Our own correction for the longest sound waves, which phono3py's mesh samples poorly, gives 13% of the conductivity.", "Tunnelling isn't calculated again for the mean values without four-phonon scattering, with one isotope of each element and in grains, but is held at 0.47 W/(m K).", "By the fitted force constants, the lowest optical mode at Γ is 76 cm⁻¹, moving the atoms mostly along c, with 78% of its kinetic energy on Sr (77% on Sr3) and 17% on Lu; and the lowest mode of the waves that double the cell, at q = (0, 0, 3/2), is 43 cm⁻¹, moving the atoms mostly perpendicular to c, with 56% of its kinetic energy on Lu (31% on Lu4 and 13% on Lu1), 32% on Sr (17% on Sr3 and 13% on Sr2) and 13% on O.", "A separate calculation of its harmonic spectrum, by frozen waves, found no imaginary mode at its own wavevectors."]}, "run_times": {"this_property": ["Drawing of randomly displaced supercells: 2 s on 4 vCPUs (Intel Xeon).", "r²SCAN single point, 78 runs: from 10 s (48 atoms, 2×2×2 k-mesh) to 46 s (80 atoms, 2×2×2 k-mesh) on 16 vCPUs, summing to 26 min.", "r²SCAN single point, 18 runs: from 26 s (64 atoms, 2 k-points) to 59 s (64 atoms, 4 k-points) on 4 vCPUs, summing to 12 min.", "r²SCAN DFPT permittivity and Born charges with their ground state (16 atoms, 49 k-points, further k-points of its own for the field's response): 19 s on 16 vCPUs (AMD EPYC).", "phono3py and FourPhonon, phonon Boltzmann transport with three-phonon scattering and randomly sampled four-phonon processes, after a fit of force constants to given forces (16 atoms, 441 three-phonon q-points): 6.7 min on 16 vCPUs (AMD EPYC).", "Together these used 9.5 vCPU-hours."]}}